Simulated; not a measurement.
{"title": "The binding of Ge–C pairs in NiSi", "host": {"structure": "MnP type", "space_group": "Pnma (62)", "sites_in_the_supercell": 96, "its_shortest_side_Å": 11.1}, "method": "Plane-wave PAW DFT in VASP 6.6.1, at 0 K and with no zero-point energy, in one periodic supercell of the ideal crystal. The learned potential PET-MAD proposed starts, and r²SCAN relaxed them. PBEsol and RPBE are single points on those structures, scaled to each one's own volume, and might themselves prefer others. All three share r²SCAN's corrections for a denser k-mesh and for elastic images. Relaxations were at a fixed lattice, at 420 eV on a 3×3×3 Γ-centred mesh. The pairs' began shaken, and any symmetry that they nearly ended with was then made exact. The guests' values are from final single points at 500 eV, on a 4×4×4 shifted mesh, with Gaussian smearing of 0.2 eV extrapolated to none. The denser mesh is 6×6×6 shifted, with r²SCAN's density held, so VASP warns of its stress and forces, which aren't used. The ratios of the host's axes are r²SCAN's in our DFT code, another code. The potential relaxed 29 placings of the pair, and r²SCAN 6 of those: the nearest few, and the potential's lowest. So a lower form, or a bound one further apart, can have been missed. Of the forms that the potential's lowest led to, 1 lay over 0.12 eV above r²SCAN's lowest at the relaxations' settings, and went no further. Sites are compared without the correction for images, in the limit where the host is rich in Si, and another composition can favour another site. No run with a guest had spin.", "definitions": "A binding energy is the total energy of the two lone guests' cells, less that of the pair's cell and the perfect one, so it's positive where they attract. It's corrected for each cell's elastic energy with its periodic images, by point dipoles in an anisotropic continuum, from r²SCAN's stresses and stiffness in all three methods. Each guest is on the site that r²SCAN found lowest for it alone, of those listed as tried, and may shift in a pair. Only the lowest place of each sort is given, and another, such as a second kind of void, can lie within 0.03 eV. The host lacks only the atoms that the guests replace. No further vacancy, antisite or third guest takes part, and nothing precipitates, though any of those may lie far lower. Spins are collinear, with no spin–orbit coupling. A relaxation volume is that by which the free crystal would swell, and a moment is that in the atom's own sphere. A guest's neighbours are the host's atoms up to 0.35 Å beyond its nearest. A lone guest's offset of under 0.1 Å from its site may only be left from a shaken start.", "lab_check": "Pairs in compounds haven't been checked against measurements.", "known_errors": "The cell's size is probably the largest error. Going from 108 to 256 atoms moved r²SCAN's binding energy of the closest pair by 0.004 eV (2%) for Al–Al in Cu and 0.005 (10%) for Cu–Cu in Al, but by 0.08 (48%) for Ti–O in Al, whose greatest fell by 0.06 (60%). So one of under about 0.1 eV may be the cell's, even where the methods agree. Relaxing at the coarser settings can leave 0.02 eV, which is 20% of a weak binding of 0.1 eV. In five cases, denser meshes moved r²SCAN's by up to 0.024 eV (at most 14% of a case's largest), and the other two methods', with the shared correction, by up to 0.04 (at most 42%). In two, a higher cutoff with harder datasets moved them by up to 0.008 eV (5%). Those tests moved a lone guest's relaxation volume by up to 1.3 Å³ (20%). A harder search with the same potential, from another seed, found no lower pair in 6 of 6 cases. All these tests were in Al or Cu, but for one of the self-consistent mesh in Mo. Halving the smearing moves a binding energy by 0.005 eV on average (5% of a weak one), and by up to 0.025. No second code has repeated these values.", "host's_volume_per_atom_Å³": {"r²SCAN": 11.9, "PBEsol": 11.84, "RPBE": 12.47}, "lone_guests_in_r²SCAN": {"Ge": {"site": "in place of Si", "other_sites_tried_eV_above_it": {"in place of Ni": 2.34, "started between the sites, but a host atom then left its own site": 3.19}, "neighbours_Å": "1 Ni at 2.31, 2 Ni at 2.35, 2 Ni at 2.42, 1 Ni at 2.43", "off_its_site_Å": 0.03, "Bader_charge": 0.23, "relaxation_volume_Å³": 2.8, "principal_elastic_dipoles_eV": [3.0, 3.0, 3.3]}, "C": {"site": "off-centre in a vacancy of Ni", "other_sites_tried_eV_above_it": {"in place of Si": 0.79, "between the sites": 0.66}, "neighbours_Å": "3 Si at 1.89, 1 Ni at 2.00, 1 Si at 2.09", "off_its_site_Å": 0.91, "Bader_charge": -2.54, "relaxation_volume_Å³": 1.5, "principal_elastic_dipoles_eV": [-6.4, -0.8, 10.6]}}, "pairs": [{"distance_Å": 2.01, "binding_energy_eV": {"r²SCAN": -0.039, "PBEsol": -0.032, "RPBE": -0.017}, "of_which_the_corrections_eV": {"for_images": -0.002, "to_the_densest_mesh": 0.0}, "r²SCAN": {"their_sites'_distance_Å": 2.26, "shared_neighbours": 1, "change_in_relaxation_volume_Å³": -0.2, "host's_largest_move_Å": 0.2, "Ge": {"neighbours_Å": "2 Ni at 2.33, 2 Ni at 2.57, 1 Ni at 2.61", "off_its_site_Å": 0.56, "Bader_charge": 0.54}, "C": {"neighbours_Å": "2 Si at 1.88, 1 Ni at 2.01, 1 Si at 2.04", "off_its_site_Å": 0.94, "Bader_charge": -2.26}}}, {"distance_Å": 2.39, "binding_energy_eV": {"r²SCAN": 0.029, "PBEsol": -0.001, "RPBE": 0.042}, "of_which_the_corrections_eV": {"for_images": 0.001, "to_the_densest_mesh": 0.002}, "r²SCAN": {"their_sites'_distance_Å": 2.36, "shared_neighbours": 0, "change_in_relaxation_volume_Å³": 1.0, "host's_largest_move_Å": 0.56, "Ge": {"neighbours_Å": "1 Ni at 2.28, 2 Ni at 2.37, 2 Ni at 2.43", "off_its_site_Å": 0.07, "Bader_charge": 0.37}, "C": {"neighbours_Å": "1 Si at 1.86, 2 Si at 1.87, 1 Ni at 1.96", "off_its_site_Å": 0.96, "Bader_charge": -2.34}}}, {"distance_Å": 3.04, "binding_energy_eV": {"r²SCAN": 0.142, "PBEsol": 0.154, "RPBE": 0.15}, "of_which_the_corrections_eV": {"for_images": -0.003, "to_the_densest_mesh": 0.0}, "r²SCAN": {"their_sites'_distance_Å": 2.39, "shared_neighbours": 0, "change_in_relaxation_volume_Å³": -0.5, "host's_largest_move_Å": 0.59, "Ge": {"neighbours_Å": "1 Ni at 2.31, 1 Ni at 2.34, 1 Ni at 2.38, 1 Ni at 2.40, 1 Ni at 2.43", "off_its_site_Å": 0.05, "Bader_charge": 0.29}, "C": {"neighbours_Å": "1 Si at 1.89, 2 Si at 1.90, 1 Ni at 2.00, 1 Si at 2.11", "off_its_site_Å": 0.91, "Bader_charge": -2.52}}}, {"distance_Å": 3.41, "binding_energy_eV": {"r²SCAN": 0.029, "PBEsol": 0.024, "RPBE": 0.026}, "of_which_the_corrections_eV": {"for_images": 0.004, "to_the_densest_mesh": -0.001}, "r²SCAN": {"their_sites'_distance_Å": 3.93, "shared_neighbours": 1, "change_in_relaxation_volume_Å³": 0.0, "host's_largest_move_Å": 0.65, "Ge": {"neighbours_Å": "1 Ni at 2.31, 1 Ni at 2.32, 1 Ni at 2.35, 1 Ni at 2.38, 1 Ni at 2.41, 1 Ni at 2.43", "off_its_site_Å": 0.05, "Bader_charge": 0.24}, "C": {"neighbours_Å": "2 Si at 1.89, 1 Si at 1.90, 1 Ni at 2.00, 1 Si at 2.09", "off_its_site_Å": 0.91, "Bader_charge": -2.53}}}, {"distance_Å": 4.18, "binding_energy_eV": {"r²SCAN": -0.022, "PBEsol": -0.015, "RPBE": -0.01}, "of_which_the_corrections_eV": {"for_images": -0.002, "to_the_densest_mesh": 0.0}, "r²SCAN": {"their_sites'_distance_Å": 3.48, "shared_neighbours": 0, "change_in_relaxation_volume_Å³": 0.0, "host's_largest_move_Å": 0.6, "Ge": {"neighbours_Å": "1 Ni at 2.33, 2 Ni at 2.37, 2 Ni at 2.42, 1 Ni at 2.45", "off_its_site_Å": 0.07, "Bader_charge": 0.26}, "C": {"neighbours_Å": "3 Si at 1.89, 1 Ni at 1.99, 1 Si at 2.09", "off_its_site_Å": 0.92, "Bader_charge": -2.54}}}], "greatest_binding_energy_of_these_eV": {"r²SCAN": 0.142, "PBEsol": 0.154, "RPBE": 0.15}, "the_methods'_agreement": {"the_closest_form": "repels in r²SCAN and PBEsol; is within 0.02 eV of no binding in RPBE", "each_method's_lowest_form": "attracts in r²SCAN, PBEsol and RPBE", "methods_that_prefer_another_form_than_r²SCAN's_by_over_0.02_eV": "none"}, "pairing_constant": {"about": "The number of pairs over the product of the lone guests' numbers, all three counted per host atom, in a dilute solution at equilibrium. It's summed over the listed forms that bind, each by its number of orientations, and has no vibrational or magnetic entropy, so it's good only to an order of magnitude at best. It's less sure where a lone guest rattles on its site, as F does in Cu, whose 24 orientations could as well count as one. The guests may not move fast enough to reach it.", "log10_at_100_°C": {"r²SCAN": 2.5, "PBEsol": 2.7, "RPBE": 2.6}, "log10_at_400_°C": {"r²SCAN": 1.7, "PBEsol": 1.8, "RPBE": 1.8}}, "atoms_near_r²SCAN's_lowest_pair_Å": "Ge 0.00 0.00 0.00; C 2.29 1.66 1.11; Si 2.59 -0.05 1.87; Si 2.68 1.67 -0.74; Si 2.58 3.37 1.86; Ni 4.27 1.66 1.34; Si 0.77 1.67 2.58; Ni 1.63 -0.15 -1.64; Ni -1.02 1.71 1.23; Ni -1.03 -1.72 1.28; Ni 1.59 -1.69 0.59; Ni -0.91 -0.02 -2.25; Si -1.86 1.68 -0.96; Si -1.88 -1.70 -0.94; Si -0.05 3.37 -0.04; Si -2.61 0.00 1.85; Si 0.70 1.67 -2.76; Si 0.69 -1.68 2.77; Si -0.04 -3.33 -0.04; Ni 1.59 3.47 -1.60; Ni 1.65 0.02 4.00; Ni 1.66 3.31 4.00", "doubts": ["Some of these results are doubtful; see the notes after them."], "notes_on_the_results": {"doubts": ["Alone, C is in effect an interstitial bound to a vacancy, so part of a binding may be to the vacancy."]}, "run_times": ["a reference's energy against its size, by r²SCAN in VASP, 3 runs (4 to 8 atoms): 200 to 847 s each on 32 vCPUs (AMD EPYC).", "a reference's energy against its size, by PBEsol in VASP (8 atoms): 581 s on 32 vCPUs (AMD EPYC).", "a reference's energy against its size, by RPBE in VASP (8 atoms): 678 s on 32 vCPUs (AMD EPYC).", "a relaxation by r²SCAN at the quick settings, in VASP, 24 runs (96 to 97 atoms): 2,876 to 14,812 s each on 32 vCPUs (AMD EPYC, Intel Xeon).", "the strained host, for its stiffness, by r²SCAN in VASP, 6 runs (8 atoms): 1,081 to 1,292 s each on 32 vCPUs (AMD EPYC).", "tests of the perfect cell for a distortion and a moment, by r²SCAN in VASP (96 atoms): 10,578 s on 32 vCPUs (AMD EPYC).", "a single point by r²SCAN at the final settings, and on a denser mesh with its density held, in VASP, 12 runs (96 to 97 atoms): 3,361 to 16,811 s each on 32 vCPUs (AMD EPYC, Intel Xeon).", "a search with the learned potential PET-MAD, 11 runs: 27 to 174 s each on 8 vCPUs (AMD EPYC, Intel Xeon).", "a single point by PBEsol at the final settings, in VASP, 8 runs (96 atoms): 637 to 2,728 s each on 32 vCPUs (AMD EPYC, Intel Xeon).", "a single point by RPBE at the final settings, in VASP, 8 runs (96 atoms): 925 to 2,903 s each on 32 vCPUs (AMD EPYC, Intel Xeon)."]}